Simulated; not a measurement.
{"material": "amorphous Al₄₆Si₄₅Ta₉ oxide", "family": "silicate, aluminate and oxynitride glasses", "design": {"Al": 46, "Mg": 0, "Sr": 0, "La": 0, "Y": 0, "Sc": 0, "Ta": 9, "Ti": 0, "nitrogen": 0}, "nominal_atomic_percent": {"Al": 16.34, "Si": 15.99, "Ta": 3.2, "O": 64.48}, "method": "One small cell of this glass, which a learned potential quenched from the melt. r²SCAN in the DFT code relaxed the atoms without spin, in a cell whose volume the potential had set, and HSE06 was run on the result. A gap lies between a cell's highest filled and lowest empty levels at Γ, so tail and defect states count. The formation energy is from the elements' crystals and O₂ and N₂ molecules, with no correction. The quench is many orders of magnitude faster than any real melt's, and the glass has no hydrogen or pores, so a deposited film may be denser or lighter. This composition may crystallise or unmix when it is really melted.", "check_against_measurements": "None of these values has been checked against measurements.", "atoms_in_the_cell": {"Al": 14, "O": 52, "Si": 13, "Ta": 2}, "shows_crystalline_order": false, "formation_energy_ev_per_atom": -2.964, "r2scan_gap_ev": 3.73, "hse06_gap_ev": 4.869, "relaxation": {"converged": true, "steps": 9, "energy_change_ev": -0.103, "largest_force_left_ev_per_angstrom": 0.025}, "structure_from_the_learned_potential": {"cubic_cell_side_angstrom": 10.391, "positions_angstrom": {"Al": [[3.8, 9.405, 4.644], [1.155, 3.151, 2.835], [5.771, 2.797, 4.145], [5.082, 0.278, 1.965], [0.102, 7.243, 2.535], [2.944, 1.273, 3.539], [5.387, 0.904, 9.709], [8.299, 4.058, 3.405], [9.055, 10.088, 3.456], [1.11, 10.232, 5.739], [3.32, 8.072, 2.029], [2.453, 1.47, 0.331], [0.058, 1.198, 8.373], [3.566, 5.361, 3.496]], "O": [[9.913, 6.543, 1.051], [2.694, 0.318, 5.018], [1.931, 1.682, 2.097], [7.06, 5.792, 6.823], [1.63, 7.919, 2.21], [6.562, 10.154, 9.051], [6.222, 9.235, 2.274], [0.577, 4.108, 5.884], [9.349, 2.537, 8.445], [7.142, 2.798, 2.778], [7.437, 8.903, 6.865], [0.424, 7.224, 8.969], [1.251, 1.017, 9.587], [5.238, 2.297, 5.747], [5.1, 4.228, 7.548], [2.928, 3.027, 6.828], [4.687, 1.625, 3.183], [4.79, 1.767, 8.359], [4.196, 6.886, 3.017], [2.905, 3.131, 0.067], [5.263, 9.533, 5.49], [7.681, 10.14, 4.535], [0.071, 6.076, 3.887], [7.306, 3.914, 4.926], [0.806, 1.47, 6.629], [8.967, 8.342, 2.727], [6.331, 1.238, 0.872], [1.043, 9.11, 7.084], [8.686, 0.728, 2.094], [9.903, 3.55, 3.041], [9.805, 4.815, 9.549], [7.323, 4.26, 8.978], [9.221, 10.29, 8.311], [5.008, 4.471, 4.017], [1.79, 5.539, 0.016], [2.842, 8.109, 5.166], [4.359, 5.235, 0.683], [4.77, 6.372, 5.817], [2.46, 4.443, 2.354], [1.966, 2.656, 4.379], [6.536, 6.799, 0.987], [6.825, 7.641, 4.585], [0.3, 6.652, 6.4], [2.447, 5.609, 5.02], [2.605, 6.907, 7.441], [4.033, 0.552, 0.445], [7.517, 5.74, 3.287], [0.081, 10.145, 4.387], [4.15, 7.863, 0.464], [8.405, 2.898, 0.493], [3.729, 9.701, 2.856], [5.61, 6.337, 9.023]], "Si": [[6.286, 5.152, 8.132], [5.111, 6.61, 0.162], [6.787, 9.134, 5.365], [7.76, 9.83, 8.113], [0.265, 6.062, 10.117], [3.249, 6.804, 5.966], [2.874, 4.576, 0.684], [7.719, 1.861, 1.526], [4.541, 2.752, 7.116], [8.739, 3.611, 9.44], [0.735, 5.618, 5.26], [1.574, 2.809, 5.997], [1.072, 7.572, 7.525]], "Ta": [[7.164, 7.659, 2.542], [6.408, 5.645, 5.052]]}}, "structure_relaxed_by_dft": {"cubic_cell_side_angstrom": 10.391, "positions_angstrom": {"Al": [[3.801, 9.407, 4.629], [1.133, 3.151, 2.838], [5.745, 2.788, 4.155], [5.056, 0.269, 1.964], [0.121, 7.222, 2.526], [2.915, 1.281, 3.534], [5.372, 0.934, 9.718], [8.278, 4.051, 3.438], [9.083, 10.087, 3.44], [1.123, 10.218, 5.729], [3.321, 8.046, 2.019], [2.421, 1.466, 0.323], [0.062, 1.194, 8.365], [3.546, 5.357, 3.512]], "O": [[9.921, 6.515, 1.058], [2.705, 0.327, 5.008], [1.9, 1.676, 2.096], [7.095, 5.817, 6.818], [1.64, 7.905, 2.227], [6.538, 10.185, 9.024], [6.247, 9.23, 2.273], [0.588, 4.115, 5.896], [9.351, 2.532, 8.433], [7.127, 2.794, 2.788], [7.406, 8.916, 6.856], [0.417, 7.232, 8.982], [1.244, 0.999, 9.575], [5.223, 2.233, 5.741], [5.152, 4.25, 7.45], [2.936, 3.031, 6.834], [4.662, 1.625, 3.172], [4.811, 1.843, 8.388], [4.202, 6.865, 3.012], [2.87, 3.13, 0.068], [5.278, 9.565, 5.442], [7.713, 10.118, 4.527], [0.099, 6.063, 3.892], [7.256, 3.894, 4.947], [0.812, 1.47, 6.614], [8.968, 8.329, 2.718], [6.33, 1.214, 0.891], [1.039, 9.122, 7.101], [8.701, 0.753, 2.106], [9.872, 3.53, 3.032], [9.823, 4.8, 9.554], [7.331, 4.241, 8.953], [9.197, 10.297, 8.276], [4.968, 4.458, 4.083], [1.804, 5.566, 0.029], [2.822, 8.142, 5.191], [4.37, 5.211, 0.669], [4.777, 6.438, 5.834], [2.448, 4.449, 2.355], [1.971, 2.666, 4.377], [6.55, 6.783, 1.013], [6.821, 7.636, 4.577], [0.305, 6.674, 6.406], [2.458, 5.648, 5.037], [2.606, 6.923, 7.461], [4.015, 0.552, 0.441], [7.527, 5.729, 3.344], [0.117, 10.127, 4.357], [4.168, 7.84, 0.463], [8.393, 2.882, 0.477], [3.741, 9.672, 2.836], [5.645, 6.322, 9.038]], "Si": [[6.311, 5.156, 8.118], [5.125, 6.587, 0.175], [6.787, 9.137, 5.351], [7.731, 9.858, 8.086], [0.276, 6.053, 10.116], [3.252, 6.843, 5.985], [2.879, 4.573, 0.68], [7.715, 1.863, 1.53], [4.554, 2.763, 7.097], [8.751, 3.603, 9.433], [0.745, 5.625, 5.277], [1.583, 2.814, 5.998], [1.073, 7.578, 7.544]], "Ta": [[7.165, 7.661, 2.548], [6.382, 5.634, 5.074]]}}, "run_times": ["a learned potential's quench at 7 K/ps in LAMMPS, 4 melts to a run, 4 runs (399 to 400 atoms): 2,695 to 3,007 s each on 4 vCPUs (AMD EPYC, Intel Xeon).", "a learned potential's quench of 6 small cells in LAMMPS (82 atoms): 161 s on 4 vCPUs (AMD EPYC).", "r²SCAN relaxation, 6 runs (81 to 82 atoms): 21 to 63 s each on 16 vCPUs (AMD EPYC, Intel Xeon).", "r²SCAN single point, 6 runs (81 to 82 atoms): 7 to 10 s each on 16 vCPUs (AMD EPYC, Intel Xeon).", "HSE06 single point, 6 runs (81 to 82 atoms): 14 to 31 s each on 16 vCPUs (AMD EPYC, Intel Xeon)."]}